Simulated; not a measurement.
{"formula": "SrCu4Bi", "space_group": "F-43m", "property": "orbital make-up of the electronic states", "method": {"name": "r²SCAN, with Löwdin's projections of the states", "program": "our DFT code", "known_error": "In our tests on 61 crystals, our DFT code and VASP agreed within 0.05 eV on a centre and 1 point on a share nine times in ten, but another choice of orbitals often changes a share by 10 to 60% of itself, and typically moves a centre by 0.1 eV, or by 0.3 for an early metal's d and 0.7 for a metal's p."}, "notes": ["Our DFT code projects the states on free atoms' orbitals, made orthogonal by Löwdin's method, and our own script averages over energy, so counts and shares are approximate.", "A shell's centre is the mean energy of the middle 80% of its filled states, over all its element's atoms, and its marks are the means around their 10% and 90% points. Its count includes its share of the bonds, so a formally empty shell has one too.", "Energies are from the Fermi level, and states are counted down to −12 eV, or −17 for Bi 6s and Bi 6p. A shell may have gaps between its marks, so its centre is a mean and needn't be a level. Weight in a distant band can pull a mark far out, and the centre too.", "Densities of states are of both spins, and are converged to about 5%, except beside narrow peaks and in dips. Those at the Fermi level are averaged over about 0.1 eV, so beside a steep edge they take in its tail.", "The empty d shell of Sr is projected on for the shares, and not for the counts.", "The d shell of Sr is wide enough to take in part of the neighbours' states, so its weight at the Fermi level can be too high.", "These states are calculated without spin–orbit coupling, which would split Bi 6p."], "caution": "Some of these results are doubtful; see the notes after them.", "structure": {"cell": {"a": 7.522}, "sites": [["Sr", "4a", 0, 0, 0], ["Cu", "16e", 0.6254, 0.6254, 0.6254], ["Bi", "4c", 0.25, 0.25, 0.25]], "relaxed_in": "r²SCAN", "starting_structure": "a guess, made by putting other elements into a structure that a learned potential had relaxed, and scaling its cell"}, "values": {"filled_shells": {"Cu 3d": {"electrons_per_atom": 9.8, "centre_eV": -3.07, "lower_mark_eV": -4.0, "upper_mark_eV": -2.2}, "Bi 6s": {"electrons_per_atom": 1.9, "centre_eV": -11.31, "lower_mark_eV": -12.0, "upper_mark_eV": -4.8}, "Bi 6p": {"electrons_per_atom": 4.0, "centre_eV": -3.34, "lower_mark_eV": -5.9, "upper_mark_eV": -1.0}}, "states_at_the_fermi_level_per_eV_per_atom": 0.25, "mean_states_per_eV_per_atom_in_ranges_from_the_fermi_level": {"−1.5 to 0 eV": 0.32, "−0.3 to 0 eV": 0.31, "0 to 0.3 eV": 0.27, "0 to 1.5 eV": 0.38}, "shares_at_the_fermi_level_percent": {"Bi 6p": 24, "Cu 3d": 12, "Sr 4d": 9, "Bi 6s": 5, "the rest": 49}, "states_at_the_fermi_level_per_eV_per_atom_of_its_element": {"Sr 4d": 0.14, "Cu 3d": 0.046, "Bi 6s": 0.08, "Bi 6p": 0.37}}, "ground_state": {"method": "r²SCAN", "program": "our DFT code", "energy_above_hull_meV_per_atom": 323, "magnetic_order": "none"}, "notes_on_the_results": {"notes": ["Within 1.5 eV of the Fermi level the density of states, per eV and atom and averaged over about 0.1 eV, is highest (0.79) at −1.40 eV. Within 1.5 eV of the Fermi level it is lowest (0.024) at −0.90 eV.", "The rest of the states lies in shells that aren't named, such as most elements' outer s, or in no orbital, as between the atoms. At the Fermi level it is so large that the named shells are a poor description. Most metals' empty p shells aren't projected on, so their neighbours' counts and shares take in part of that weight."]}, "run_times": {"this_property": ["Our DFT code, r²SCAN single point with density of states, 2 runs (6 atoms, 8×8×8 k-mesh, 15×15×15 k-mesh for the density of states): 32 to 33 s each on 4 vCPUs (AMD EPYC).", "Of these, the runs added for the analysis of the shells (methods run: r²SCAN) used 2.2 vCPU-minutes.", "Of these, the runs added for the analysis of the Fermi level (methods run: r²SCAN) used 2.1 vCPU-minutes.", "A calculation may also rest on runs that weren't added for it."]}}